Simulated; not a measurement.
{"title": "H dissolved in Os, between its sites and at its vacancies", "series": ["H in elemental metals, at vacancies", "H in elemental metals, between the sites", "Light impurities in Os, at vacancies", "Light impurities in Os, between the sites"], "method": "Plane-wave PAW DFT in VASP 6.6.1, in a neutral periodic cell of the ideal crystal, of fixed size, with no spin–orbit coupling. The supercells have no spin, though PBEsol tested the guest's main structures for a moment. The learned potentials PET-OMat-S 1.0 and PET-MAD-S 1.6 proposed structures and shaped the optimiser's steps, and give none of the values. r²SCAN relaxed them with quicker settings: a coarse 3×3×2 k-mesh, a smearing of 0.2 eV, a cutoff of 400 eV, and softer PAW datasets, some with fewer semicore shells. Those also gave the guest's force constants, by central differences with the host held still. Its final energies are single points at 500 eV, with the recommended or harder datasets, on a 5×5×5 mesh in the coarse mesh's density (Harris's energy), extrapolated from a smearing of 0.1 eV to none. For those each structure was given any symmetry that it had within 0.1 Å, and stretched to those datasets' lattice, which was relaxed at 800 eV. r²SCAN+rVV10, PBEsol and RPBE gave single points at those structures on the coarse mesh, stretched to each one's own lattice (for r²SCAN+rVV10 only to first order, by the pressure), and take r²SCAN's correction for the mesh and its force constants. Each relaxed its own gases and elements.", "search": "Each potential relaxed the guest from starts all over the crystal and within 2.8 Å of each vacancy, and shook the lowest forms. r²SCAN screened the unlike low ones by single points, and relaxed the likeliest. A lower form can be missed, and the guest meets no other defect or guest. Twenty random cases were searched again, harder and from another seed but with the same potentials. They gave no lower interstitial, and one trap that was 0.04 eV lower. ", "definitions": "A solution energy is that of putting one guest atom in the crystal, in the lowest form found, and is positive where that costs energy. It's static unless it has the zero-point energies, of the guest and the gas alone. At a vacancy the guest may take the empty site or lie beside it, and the removed atom joins the host. A binding energy is that gained when an interstitial guest meets a vacancy that is already there. A solubility is the guests per host atom in equilibrium with 1 bar of each named gas, for an ideal gas and guests that don't meet. Above about −2 it only says how far the guest's activity must fall for the solution to be dilute, and any compound that the guest forms with the host would cap it. Values at a temperature count the guest's own harmonic vibrations and its equivalent places, but not the host's vibrations, expansion, melting or changes of phase, which can be worth a decade or two. A relaxation volume is the defect's swelling of the crystal at a fixed shape: the rise in the cell's pressure times its volume, over the bulk modulus for an even scaling of the perfect crystal. A free crystal's can differ much where the crystal is anisotropic or its atoms shift under pressure, and a small one even in sign. The strain energy is roughly what the even swelling would release, and hasn't been taken off.", "known_errors": "The main method was set against measurements of hydrogen in metals: 12 heats of solution were off by 24% on average (0.11 eV, at worst 0.29, and 4 too high), and their changes between hosts by 29%, with the right sign in 52 of the 53 large ones; 4 solubilities were off by 0.6 decades on average (at worst 0.8, and 1 too high); 6 vacancies' binding or dissociation energies were off by 10% on average (0.07 eV, at worst 0.13, and 4 too high), and their changes between hosts by 17%, with the right sign in 13 of the 13 large ones. That met our marks for the heats of solution, solubilities and vacancies' binding or dissociation energies. Any other quantity here is unchecked. In tests, a still finer mesh moved solution and binding energies by up to 0.07 eV (6%) in eight cases, harder datasets at 600 eV by up to 0.04 eV (1%) in six, and a self-consistent density moved five solution energies by up to 0.03 eV (1%). Seventeen metals' vacancies were within 3% of a second program's. The fine mesh's own correction can be 0.6 eV (20 to 60%), so the other methods, which borrow it, aren't wholly independent. The cell's size wasn't tested. Relaxation volumes come from the coarse mesh, and were up to 12% off for five interstitials, and probably about 20% for copper's vacancy, though one doubtful test gave 50%.", "host": {"name": "Os", "structure": "hexagonal close-packed", "space_group": "P6_3/mmc (194)", "r²SCAN lattice constants, Å": [2.74, 2.74, 4.322], "r²SCAN bulk modulus, under a uniform stretch with no relaxation, GPa": 436, "supercell": "96 sites, about 11 Å or more from their images"}, "forms": {"as an interstitial": {"solution energy, eV": {"from H₂ gas": {"static": {"r²SCAN": 0.93, "r²SCAN+rVV10": 0.9, "PBEsol": 0.71, "RPBE": 1.03}, "with zero-point energies": {"r²SCAN": 0.96, "r²SCAN+rVV10": 0.93, "PBEsol": 0.75, "RPBE": 1.06}}}, "agreement": "r²SCAN, r²SCAN+rVV10, PBEsol and RPBE put the static solution energy from H₂ gas from 0.71 to 1.03 eV, a spread of 34% of r²SCAN's value.", "log₁₀ of the solubility in this form": {"under H₂": {"100 °C": {"r²SCAN": -15.8, "r²SCAN+rVV10": -15.3, "PBEsol": -12.9, "RPBE": -17.1}, "400 °C": {"r²SCAN": -10.3, "r²SCAN+rVV10": -10.0, "PBEsol": -8.6, "RPBE": -11.0}, "800 °C": {"r²SCAN": -7.7, "r²SCAN+rVV10": -7.5, "PBEsol": -6.7, "RPBE": -8.1}}}, "r²SCAN's lowest form": {"form": "The guest lies 1.92 Å from the nearest site, which is one of Os.", "guest's nearest atoms' distances, Å": {"Os": [1.96, 1.96, 1.96, 1.96, 1.96, 1.96]}, "guest's Bader charge, e": -0.15, "guest's Bader volume, Å³": 2.2, "quanta of the guest's vibrations, meV": [95, 118, 118], "relaxation volume, Å³": 2.2, "strain energy of the fixed cell, eV": 0.0, "atoms around the guest (x y z from it, Å)": "Os 0.00 1.62 -1.10; Os -1.40 -0.81 -1.10; Os 1.40 -0.81 -1.10; Os -1.40 0.81 1.10; Os 1.40 0.81 1.10; Os 0.00 -1.62 1.10; Os -2.75 1.59 -1.09; Os 2.75 1.59 -1.09; Os 0.00 -3.17 -1.09; Os 0.00 3.17 1.09; Os 2.75 -1.59 1.09; Os -2.75 -1.59 1.09"}}, "at a vacancy": {"lone vacancy's formation energy, eV": {"r²SCAN": 3.33, "r²SCAN+rVV10": 3.5, "PBEsol": 3.55, "RPBE": 3.13}, "solution energy, with the making of the vacancy, eV": {"from H₂ gas": {"static": {"r²SCAN": 3.31, "r²SCAN+rVV10": 3.43, "PBEsol": 3.32, "RPBE": 3.25}, "with zero-point energies": {"r²SCAN": 3.35, "r²SCAN+rVV10": 3.47, "PBEsol": 3.37, "RPBE": 3.3}}}, "binding energy, eV": {"static": {"r²SCAN": 0.95, "r²SCAN+rVV10": 0.97, "PBEsol": 0.94, "RPBE": 0.9}, "with zero-point energies": {"r²SCAN": 0.94, "r²SCAN+rVV10": 0.96, "PBEsol": 0.92, "RPBE": 0.89}}, "agreement": "r²SCAN, r²SCAN+rVV10, PBEsol and RPBE put the static binding energy from 0.90 to 0.97 eV, a spread of 7% of r²SCAN's value.", "log₁₀ of the vacancies per host atom that would trap half of the guests": {"100 °C": {"r²SCAN": -13.0, "r²SCAN+rVV10": -13.2, "PBEsol": -12.8, "RPBE": -12.3}, "400 °C": {"r²SCAN": -7.3, "r²SCAN+rVV10": -7.5, "PBEsol": -7.2, "RPBE": -7.0}, "800 °C": {"r²SCAN": -4.7, "r²SCAN+rVV10": -4.8, "PBEsol": -4.6, "RPBE": -4.5}}, "log₁₀ of the solubility in this form, with vacancies in equilibrium": {"under H₂": {"100 °C": {"r²SCAN": -47.7, "r²SCAN+rVV10": -49.4, "PBEsol": -48.0, "RPBE": -47.0}, "400 °C": {"r²SCAN": -27.8, "r²SCAN+rVV10": -28.8, "PBEsol": -28.0, "RPBE": -27.4}, "800 °C": {"r²SCAN": -18.6, "r²SCAN+rVV10": -19.2, "PBEsol": -18.7, "RPBE": -18.4}}}, "in r²SCAN": {"form": "The guest lies 1.19 Å from the nearest site, which is one of Os. Site with no atom of its own within 0.7 Å: Os (1.2 Å from the guest).", "guest's nearest atoms' distances, Å": {"Os": [1.87, 1.87, 1.87]}, "guest's Bader charge, e": -0.13, "guest's Bader volume, Å³": 3.7, "quanta of the guest's vibrations, meV": [101, 101, 154], "relaxation volume, Å³": -2.5, "strain energy of the fixed cell, eV": 0.01, "atoms around the guest (x y z from it, Å)": "Os 1.38 -0.80 -0.97; Os -1.38 -0.80 -0.97; Os 0.00 1.60 -0.97; Os 2.75 0.00 1.20; Os -2.75 0.00 1.20; Os -1.37 2.38 1.20; Os 1.37 2.38 1.20; Os 1.37 -2.38 1.20; Os -1.37 -2.38 1.20; Os 0.00 0.00 -3.11; Os 2.73 1.58 -0.95; Os -2.73 1.58 -0.95; Os 0.00 -3.15 -0.95"}}}, "run_times": ["a perfect crystal, relaxed in r²SCAN in VASP, 3 runs (2 atoms): 108 to 177 s each on 32 vCPUs (AMD EPYC).", "a perfect crystal, relaxed in PBEsol in VASP, 2 runs (2 atoms): 69 to 79 s each on 32 vCPUs (AMD EPYC).", "a perfect crystal, relaxed in RPBE in VASP, 2 runs (2 atoms): 114 to 118 s each on 32 vCPUs (AMD EPYC).", "a perfect crystal, relaxed in r²SCAN+rVV10 in VASP, 2 runs (2 atoms): 134 s each on 32 vCPUs (AMD EPYC, Intel Xeon).", "a reference gas, relaxed in r²SCAN in VASP, with its vibrations (2 atoms): 197 s on 16 vCPUs (AMD EPYC).", "a reference gas, relaxed in PBEsol in VASP, with its vibrations (2 atoms): 195 s on 16 vCPUs (AMD EPYC).", "a reference gas, relaxed in RPBE in VASP, with its vibrations (2 atoms): 90 s on 16 vCPUs (AMD EPYC).", "a reference gas, relaxed in r²SCAN+rVV10 in VASP, with its vibrations (2 atoms): 550 s on 16 vCPUs (AMD EPYC).", "single points in r²SCAN and r²SCAN+rVV10 in VASP, with Bader charges by critic2, and r²SCAN's levels on the fine mesh, 7 runs (95 to 97 atoms): 2,181 to 3,881 s each on 32 vCPUs (AMD EPYC, Intel Xeon).", "a PBEsol single point in VASP, on the coarse mesh, 7 runs (95 to 97 atoms): 780 to 1,349 s each on 16 vCPUs (AMD EPYC, Intel Xeon).", "a RPBE single point in VASP, on the coarse mesh, 7 runs (95 to 97 atoms): 1,015 to 1,417 s each on 16 vCPUs (AMD EPYC, Intel Xeon).", "a search for forms and paths with the learned potential PET-OMat-S 1.0, which only proposes structures (97 atoms): 268 s on 8 vCPUs (AMD EPYC).", "a search for forms and paths with the learned potential PET-MAD-S 1.6, which only proposes structures (97 atoms): 500 s on 8 vCPUs (AMD EPYC).", "the choice of the next runs, with any further paths from the learned potential PET-OMat-S 1.0, 5 runs: 2 s each on 4 vCPUs (AMD EPYC, Intel Xeon).", "a r²SCAN single point in VASP, to screen a proposed structure, 11 runs (96 to 97 atoms): 875 to 1,582 s each on 16 vCPUs (AMD EPYC, Intel Xeon).", "a r²SCAN relaxation in VASP, with the guest's force constants, 4 runs (96 to 97 atoms): 2,737 to 4,402 s each on 32 vCPUs (AMD EPYC).", "a r²SCAN search for a saddle in VASP, with the guest's force constants and a descent to its ends, 3 runs (97 atoms): 4,294 to 6,860 s each on 32 vCPUs (AMD EPYC, Intel Xeon).", "PBEsol single points in VASP, with and without spin, 3 runs (96 to 97 atoms): 2,712 to 3,381 s each on 16 vCPUs (AMD EPYC).", "a search for single sites' forms with the learned potential PET-MAD-S 1.6, which only proposes structures (95 atoms): 138 s on 4 vCPUs (Intel Xeon).", "a search for single sites' forms with the learned potential PET-OMat-S 1.0, which only proposes structures (95 atoms): 86 s on 4 vCPUs (Intel Xeon).", "a r²SCAN relaxation in VASP (95 atoms): 1,424 s on 32 vCPUs (Intel Xeon).", "a search for the guest's forms at a vacancy with the learned potential PET-OMat-S 1.0, which only proposes structures (96 atoms): 100 s on 8 vCPUs (AMD EPYC).", "a search for the guest's forms at a vacancy with the learned potential PET-MAD-S 1.6, which only proposes structures (96 atoms): 178 s on 8 vCPUs (AMD EPYC)."]}